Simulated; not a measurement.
{"reaction": "NiCl2 + Si2H6 → Ni(SiH3)2Cl2", "what": "Oxidative addition in the gas: the metal inserts into the Si–SiH3 bond of Si2H6.", "about": "One reaction of two uncharged molecules in the gas. The first is a precursor for atomic layer or chemical vapour deposition, a fragment of one or the product of its earlier exchanges, and the other a co-reactant, etchant, by-product or radical that it may meet. Such reactions run where doses overlap, and are only analogues of those on a surface. The reaction was listed by rule, so the same pair may react faster in another way, and its molecules may never have been made. Each is taken as a monomer, though some, such as BH3 and many of Al's, dimerise. Formulas show which atoms are joined, and no multiple bonds.", "method": {"program": "PySCF 2.15.1, in Gaussian basis sets with density fitting. Elements beyond Kr have scalar-relativistic core potentials, and lighter ones no relativity.", "search": "The learned potential OrbMol-v2 searched each molecule's shapes, conformers and spins. It sought the path from random guesses with the bonds half made, and by drawing the free molecules together, and followed each saddle down on both sides. Isomers of one complex are taken to interconvert freely.", "structures": "The lowest few forms of each molecule and the lowest path's saddles were relaxed in ωB97X-D3(BJ), in def2-TZVP with def2-SVP on C and H. So were that path's intermediates, and the reactants' complex and the deepest one where the potential binds them by over 34 kJ/mol, in one whole spin. That functional also gave the harmonic vibrations (by finite differences), the dipoles, the Mayer bond orders and the Hirshfeld charges, whose free atoms are spherical, spin-restricted Hartree–Fock ones.", "energies": "Single points on those structures in def2-TZVPD, with no counterpoise correction. ωB97M-V is the main method, and each molecule has the spin that is lowest in it. Open shells are unrestricted, and so is a singlet saddle, pair's complex or molecule with a partly filled d shell, where ωB97X-D3(BJ) finds that lower. Those states were tested for stability only in that functional, from which the others start. The d⁰ molecules of Cr, Ru and Os were tested too, unless a doubt says otherwise, but are taken as open shells only where all four functionals prefer that by 8 kJ/mol or more, since exact exchange favours it. Other singlet molecules are restricted and untested. r²SCAN has no exact exchange, and usually puts barriers too low. Spin–orbit coupling is left out, but for the levels of free O, OH and halogen atoms, which are from separate first-order PBE0 runs in our DFT code.", "CCSD(T)": "On restricted Hartree–Fock orbitals with a frozen core, in def2-TZVPP, plus MP2's change on going to def2-QZVPP. It isn't extrapolated to a complete basis. Transition metals' outer s and p shells, and the d shells of Ga to Br and In to I, are correlated in these valence bases with no counterpoise correction, which overbinds their saddles and complexes (by up to 26 kJ/mol, or 39%, in a few tests in MP2).", "thermal_terms": "Ideal gases at 1 bar, of rigid rotors with unscaled harmonic vibrations, each in one conformer. The entropy of modes under about 100 cm⁻¹ is damped by Grimme's formula. All the methods share these terms.", "rates": "Transition-state theory from the free reactants over each saddle, with Eckart's tunnelling. That is in series with their meeting, as hard spheres 5 Å across, and with the products' parting, by detailed balance with such a meeting (or for a single product, with its falling apart at kT/h). They're forward rates, in the limit of high pressure, with any complex in a steady state. An error of 10 kJ/mol changes one eightfold at 300 °C. The shared entropies' error can be tenfold too, and isn't in the spread."}, "known_errors": ["Against measurements on small molecules, ωB97M-V missed three of our five marks. Its reaction enthalpies are off by 7 kJ/mol on average (8%) in 27 cases with no transition metal, which passed, and by 20 (24%) in 14 with one, which missed. Its 16 rates of abstraction are off threefold on average, which passed. Its 12 other rates are off twentyfold, and their changes between like cases by 106%, which missed. The worst are its only two of transition metals: Ti(NMe2)4 with NH3 is ten million times too slow, for no known reason, and Fe(CO)4 with H2, which changes spin, 20,000 times too fast. Its 20 activation energies are off by 7 kJ/mol (42%), which missed. In that order CCSD(T), which lacks that Ti case, is off by 6%, 16%, elevenfold, eightfold and 21%. Four more cases have no calculated rate. Nearly all the rates are of silanes and germanes, and none is of Mo, W, Ru, Rh or Ir, nor of an exchange between centres, a silylation, an addition to an oxo or a transfer of O.", "In 47 random cases with a rate, most of them small, a separate search from other random starts gave one over ten times higher in 1 (2%), by 300,000 times, and over ten times lower in 2.", "DFT refines only the potential's lowest saddle for a stage, unless that fails. "], "molecules": {"NiCl2": {"spin": "triplet", "charges_e": ["Ni +0.41"], "dipole_D": 0.01, "symmetry_number": 2}, "Si2H6": {"spin": "singlet", "reacting_bonds": ["Si–Si 2.33 Å, order 0.95"], "charges_e": ["Si +0.20"], "dipole_D": 0.0, "symmetry_number": 6}, "Ni(SiH3)2Cl2": {"spin": "singlet", "reacting_bonds": ["Ni–Si 2.22 Å, order 0.73"], "charges_e": ["Ni +0.07"], "dipole_D": 1.87, "symmetry_number": 2}}, "the_parted_bond_in_the_product": "Si–Si 2.90 Å, order 0.16", "reaction_enthalpy_at_298_K_kJ_mol": {"ωB97M-V": -19.7, "PW6B95-D3(BJ)": -20.3, "PBE0-D3(BJ)": -15.9, "r²SCAN-D4": -65.9, "CCSD(T)": -65.9, "range": "50.0 kJ/mol, 133% of their mean size", "signs": "agree"}, "of_which_zero_point_kJ_mol": 8.0, "reaction_entropy_at_298_K_J_mol_K": -153.2, "ωB97M-V_reaction_free_energy_at_1_bar_kJ_mol": {"100 °C": 37.7, "200 °C": 53.1, "300 °C": 68.4, "400 °C": 83.5}, "paths": [{"whole_spin": "singlet", "tries": 88, "path": "The lowest found. A lower one may exist.", "stages": [{"saddle_between": "an intermediate with both the old and the new bonds and the product, by descents in DFT", "imaginary_mode_cm-1": "182i", "enthalpy_over_the_free_reactants_at_298_K_kJ_mol": {"ωB97M-V": 20.4, "PW6B95-D3(BJ)": 8.9, "PBE0-D3(BJ)": 11.1, "r²SCAN-D4": -8.7, "range": "29.1 kJ/mol, 237% of their mean size", "signs": "differ"}, "of_which_zero_point_kJ_mol": 3.7, "entropy_at_298_K_J_mol_K": -161.5, "parting": ["Si–Si 2.49 Å, order 0.58"], "forming": ["Ni–Si 2.35 Å, order 0.50", "Ni–Si 2.35 Å, order 0.49"], "charge_on_the_first_reactants_atoms_e": -0.27, "spin_on_them": 0.1, "structure_Å": "Ni 0.00 0.00 0.00; Cl -1.40 0.91 1.32; Cl 1.20 -1.15 -1.33; Si 1.84 1.12 0.93; H 1.69 2.24 1.88; H 3.20 1.04 0.34; H 1.48 -0.17 1.59; Si 0.59 2.04 -1.02; H 1.69 2.15 -2.00; H -0.59 1.36 -1.64; H 0.18 3.35 -0.46"}]}, {"whole_spin": "triplet", "tries": 240, "path": "None was found, which doesn't show that the reaction is slow.", "lowest_complexes_found": [{"what": "the reactants' complex", "enthalpy_over_the_free_reactants_at_298_K_kJ_mol": {"ωB97M-V": -35.9, "PW6B95-D3(BJ)": -39.6, "PBE0-D3(BJ)": -41.3, "r²SCAN-D4": -40.6, "range": "5.4 kJ/mol, 14% of their mean size", "signs": "agree"}, "entropy_at_298_K_J_mol_K": -143.5, "parting": ["Si–Si 2.32 Å, order 0.89"], "forming": ["Ni–Si 2.69 Å, order 0.25", "Ni–Si 2.69 Å, order 0.25"], "other_bonds_between_the_two": ["Ni–H 1.84 Å, order 0.25", "Ni–H 1.84 Å, order 0.25"], "charge_on_the_first_reactants_atoms_e": -0.26, "spin_on_them": 1.86}]}], "rates": {"whole_spin": "singlet", "caution": "Some of these results are doubtful; see the notes after them.", "°C": [100, 200, 300, 400], "log10_rate_constant_cm3_per_molecule_and_s": {"ωB97M-V": [-17.7, -16.9, -16.4, -16.0], "PW6B95-D3(BJ)": [-16.1, -15.7, -15.3, -15.1], "PBE0-D3(BJ)": [-16.4, -15.9, -15.5, -15.3], "r²SCAN-D4": [-13.6, -13.7, -13.7, -13.7], "range": [4.1, 3.2, 2.7, 2.3]}, "ωB97M-V_log10_chance_per_collision": [-8.2, -7.5, -7.0, -6.6], "ωB97M-V_limited_at_300_°C_by": "a saddle", "ωB97M-V_tunnelling_factor_at_the_highest_saddle": [1.0, 1.0, 1.0, 1.0], "notes_on_the_results": {"caution": ["The triplet path has no rate, and may lie lower, so the real rate may be far higher than the one given."]}}, "doubts": ["A single product has to lose its energy in collisions, so at a reactor's low pressure the rate can be far lower, or the product may fall apart in another way.", "Some of these results are doubtful; see the notes after them."], "notes_on_the_results": {"doubts": ["CCSD(T) is unsure for Ni(SiH3)2Cl2, whose T1 diagnostic is 0.056.", "The singlet saddle mixes spins (⟨S²⟩ is 0.56 in ωB97M-V, for 0), so one determinant describes it poorly, and nothing was projected out.", "In DFT the singlet path stops at an intermediate, and the rest of the way wasn't followed, so a higher saddle may have been missed.", "The rate is the singlet path's, which the reactants in their lowest spins can reach only by a change of spin. That crossing wasn't calculated, and can make it far slower.", "The triplet path has no rate, and may lie lower, so the real rate may be far higher than the one given."]}, "run_times": ["search over shapes, conformers and spins, with the learned potential OrbMol-v2, 3 runs (3 to 11 atoms): 12 to 46 s each on 4 vCPUs (AMD EPYC, Intel Xeon).", "ωB97X-D3(BJ) relaxations and vibrations, and single points in four functionals, in PySCF (3 atoms): 596 s on 16 vCPUs (AMD EPYC).", "ωB97X-D3(BJ) relaxations and vibrations, and single points in four functionals, in PySCF (8 atoms): 60 s on 4 vCPUs (AMD EPYC).", "ωB97X-D3(BJ) relaxations and vibrations, and single points in four functionals, in PySCF (11 atoms): 625 s on 8 vCPUs (AMD EPYC).", "search for a reaction's path, with the learned potential OrbMol-v2, 3 runs (11 atoms): 145 to 325 s each on 16 vCPUs (AMD EPYC, Intel Xeon).", "ωB97X-D3(BJ) saddle search and vibrations, and single points in four functionals, in PySCF (11 atoms): 2,862 s on 8 vCPUs (AMD EPYC).", "ωB97X-D3(BJ) relaxation of a complex, its vibrations, and single points in four functionals, in PySCF (11 atoms): 1,585 s on 8 vCPUs (AMD EPYC).", "CCSD(T) in a triple-zeta basis, and MP2 in that and a quadruple-zeta one, in PySCF (3 atoms): 410 s on 8 vCPUs (AMD EPYC).", "CCSD(T) in a triple-zeta basis, and MP2 in that and a quadruple-zeta one, in PySCF (8 atoms): 59 s on 4 vCPUs (AMD EPYC).", "CCSD(T) in a triple-zeta basis, and MP2 in that and a quadruple-zeta one, in PySCF (11 atoms): 1,397 s on 16 vCPUs (Intel Xeon)."]}